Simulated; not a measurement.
{"formula": "Eu(BF4)Cl", "space_group": "Pmn2_1", "property": "magnetic ground state among collinear orders", "method": {"name": "r²SCAN", "program": "dft", "known_error": "On compounds whose moments are Eu's in our tests, it told rightly whether a magnet has a net moment or is an antiferromagnet in 40 of 65, gave a net moment to 25 of the 51 antiferromagnets, and gave moments to all 6 that have no magnetic order. Its competing phases and elements may have used any of our builds. Put on one zero, their energies agreed within 0.13 meV per atom in nine of ten, but about one magnetic run in fifty ended in another state."}, "notes": ["The moments are spins alone, and a site's is that within a sphere whose radius is about 0.4 of its atom's shortest bond.", "r²SCAN can make the volume of a compound of divalent Eu 5% too small.", "r²SCAN puts europium's filled 4f states too high, so the real gap may be much wider than r²SCAN's."], "caution": "Some of these results are doubtful; see the notes after them.", "values": {"magnetic_order": "ferromagnetic", "kind_of_order_is_decided_in_this_method": false, "net_moment_μB_per_formula_unit": 7.0, "magnetisation_T": 0.81, "site_moments_μB": {"Eu": 6.81}, "list_of_orders": [{"order": "parallel spins", "energy_meV_per_magnetic_atom": 0}, {"order": "spins opposed in none of the Eu–Eu pairs at 4.41 Å, none at 4.88 Å, none at 5.10 Å and all at 6.34 Å", "energy_meV_per_magnetic_atom": 0.0}, {"order": "spins opposed in all of the Eu–Eu pairs at 4.41 Å, half at 4.88 Å, none at 5.10 Å and half at 6.34 Å", "energy_meV_per_magnetic_atom": 0.9}, {"order": "spins opposed in none of the Eu–Eu pairs at 4.41 Å, all at 4.88 Å, none at 5.10 Å and none at 6.34 Å", "energy_meV_per_magnetic_atom": 1.0}]}, "structure": {"cell": {"a": 5.097, "b": 8.903, "c": 4.412}, "sites": [["Eu", "2a", 0, 0.1985, 0], ["B", "2a", 0, 0.6289, 0.0827], ["Cl", "2a", 0, 0.973, 0.4977], ["F", "2a", 0, 0.4821, 0.9767], ["F", "2a", 0, 0.6341, 0.3973], ["F", "4b", 0.2274, 0.7045, 0.9793]], "relaxed_in": "r²SCAN", "starting_structure": "a guess, made by putting other elements into another crystal's structure, and relaxing or resizing it with learned potentials"}, "ground_state": {"method": "r²SCAN", "program": "dft", "energy_above_hull_meV_per_atom": 0}, "notes_on_the_results": {"notes": ["By their coarse meshes of k-points, the list's energies can be several meV off.", "The magnetic order is undecided, since the lowest states are too close to rank with confidence. One of them has opposed spins and no net moment, and the values are for another.", "This is the lowest state found from eight collinear starts. The list's distances and energies, per Eu, are from rougher runs with fewer k-points, on the structure relaxed from parallel spins. With the full k-points, and relaxed only where that promised a gain, the best other state lies within 0.1 meV per Eu of it. The gap depends on the order: in r²SCAN and on the same k-points, another state, with opposed spins and no net moment, has a gap that is 0.07 eV wider. In the rougher runs, an opposed order at +0.9 meV per Eu has a gap in r²SCAN that is 0.25 eV wider than parallel spins'. The list leaves out further states, from +1.0 up."]}}